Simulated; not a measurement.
{"material": "R-3m Bi(01-12) on Ia-3 Lu₂O₃(100)", "family": "metals on semiconductors and insulators", "design": {"substrate": "Lu2O3", "film": "Bi", "fit": 1}, "method": "One abrupt interface between two stoichiometric slabs in vacuum, at 0 K, with the film strained to the substrate. Indices are on the axes of each space group's standard setting. Each crystal was relaxed beforehand in r²SCAN+rVV10 in VASP. The learned potential PET-MAD ranked its faces and endings, and with D3 chose the arrangement, and but for magnetic metals and some other magnets set the film's thinning and inner displacements and each slab's far face, which DFT holds as they are. r²SCAN+rVV10 in our DFT code (PAW, 480 eV, dipole correction) relaxed up to 6 Å on each side of the interface, and the same atoms of each slab alone, for up to three pairs of endings. The values are those of the pair with the highest work of separation less the cost of its two cuts, which is the potential's less what the bare slabs gain in DFT. Band edges are those of the unstrained bulk crystals in HSE06, plus any spin–orbit shift from r²SCAN in VASP, lined up by the atoms' potentials in each slab's middle, and followed to the interface along any field there.", "check_against_measurements": {"summary": "The barriers were compared with published measurements on 249 pairs, whatever face was measured and with a pair's two barriers related by its measured gap, and were 0.45 eV off for electrons and 0.53 for holes (root mean square), with the largest misses on wide gaps. Their differences between two substrates under one metal beat predicting none, though for electrons only narrowly without the gaps of over 5 eV, but those between two metals on one substrate didn't: they were 0.44 eV off against 0.38, though 70% of those measured at 0.2 eV or more had the right sign. The works were compared with those of 62 pairs, mostly from liquid drops on ceramics or glass and then raised by 28% (the median by which the solid metals' calculated surface energies exceed their liquids' measured surface tensions), and were 0.76 J/m² too high on average, most of all on nitrides, SiC and diamond, and their differences were worse than predicting none (1.04 against 0.54 J/m²). The dipole is unchecked. Where two metals' barriers were calculated to differ by 0.65 eV or more, the measured difference was typically a third of that, so a ranking of metals is the calculation's, and may not hold in real contacts. The 25 electron barriers that were calculated at 0.6 eV or less, with 1.5 eV or more for holes, were 0.5 eV too low on average. About a fifth of the library was added after this comparison: most of its magnets, ordered alloys and semimetals, every crystal of over 24 atoms, and those with Pr, Nd or a noble gas. Eleven electron barriers with those metals, seven of them Cr's, were then 0.77 eV off, or 0.43 without Cr on BN, which was 2.2 eV too low. Three more were stopped unfinished.", "properties": {"electron barrier": {"bar": "missed, with an error in a change of substrate of 0.63 eV, against a bar of 0.40 and 1.31 for predicting no change", "least_change_taken_as_resolved": "0.65 eV"}, "hole barrier": {"bar": "missed, with an error in a change of substrate of 0.80 eV, against a bar of 0.40 and 1.71 for predicting no change", "least_change_taken_as_resolved": "0.8 eV"}}, "failed": {"a barrier's change between two metals on one substrate": "an error of 0.44 eV, against a bar of 0.40 and 0.38 for predicting no change", "work of separation": "an error in a change of 1.04 J/m², against a bar of 0.45 and 0.54 for predicting no change"}}, "warnings": ["So thin a slab of Bi(01-12) tends to pair its four planes into two bilayers, and then lacks the bulk's interior.", "The 4f electrons of Lu are held in the core, as for a trivalent atom, by pslibrary's PAW files with an added f projector that was set by agreement with VASP.", "Only those faces of Lu₂O₃ that have small cells were tried, so it may have one of lower energy.", "Nothing tests how far the two crystals would react in time, or whether this interface could be grown. Other faces, endings or oxygen contents can give very different values."], "caution": "Some of these results are doubtful; see the notes after them.", "substrate": {"formula": "Lu2O3", "space_group": "Ia-3", "face": "(100)", "cells_in_the_ending": 1, "outer_planes_before_relaxing": "O, Lu₂ at 1.2 Å, Lu₂ at 1.6 Å, O₇ at 2.4 Å (the cut goes through a plane of O₈, and leaves it partly filled, with O)", "on_the_relaxed_bare_face": "each element's outermost atom lies at a depth of 0.0 Å for O and 1.2 Å for Lu", "hse06_gap_eV": 5.72, "r2scan_rvv10_gap_without_spin_orbit_coupling_eV": 4.64, "spin_orbit_coupling_included": true, "bare_ionisation_energy_eV": 5.88, "bare_electron_affinity_eV": 0.16}, "film": {"formula": "Bi", "space_group": "R-3m", "face": "(01-12)", "cells_in_the_ending": 1, "outer_planes_before_relaxing": "Bi₂, Bi₂ at 3.4 Å", "note": "The lattice lengths are the unstrained crystal's, and the bare levels the strained film's.", "bare_work_function_eV": 4.09}, "fit": "5 cells of Bi(01-12) on 1 of Lu₂O₃(100), with [21-3-2] along [001], in 104.8 Å² and 200 atoms; the film is strained by +1.2% and −4.4% in the plane and +1.1% along its normal", "values": {"electron_barrier_eV": 2.31, "hole_barrier_eV": 3.41, "work_of_separation_J_per_m2": 0.96, "shortest_distance_across_A": 2.12, "interface_dipole_eV": 1.63}, "standard_errors": {"electron_barrier_eV": 0.06, "hole_barrier_eV": 0.06, "interface_dipole_eV": 0.06}, "definitions": {"electron_barrier_eV": "The substrate's conduction edge less the Fermi level.", "hole_barrier_eV": "The Fermi level less the substrate's valence edge.", "work_of_separation_J_per_m2": "The energy to part the interface into two relaxed slabs, with the film still strained.", "shortest_distance_across_A": "The shortest distance between an atom of the substrate and one of the film.", "interface_dipole_eV": "How far joining raises the film's levels against the substrate's, from where a common vacuum level puts them.", "standard_errors": "Rough allowances for tied endings, a field in a slab, charge in r²SCAN's bands or a semimetal's gap on the k-mesh. They aren't statistical, and leave out the method's own error."}, "search": ["the learned potential PET-MAD, with D3's dispersion, relaxed 96 placings of 2 pairs of endings, and has a work of separation of 1.01 J/m² for this one", "Lu₂O₃ ends, before relaxing and in one cell of its face, in O, Lu₂ at 1.2 Å, Lu₂ at 1.6 Å, O₇ at 2.4 Å (the cut goes through a plane of O₈, and leaves it partly filled, with O)", "Bi ends, before relaxing and in one cell of its face, in Bi₂, Bi₂ at 3.4 Å"], "other_endings": ["in the same DFT with Lu₂O₃ ending in O₂, Lu₂ at 1.2 Å, Lu₂ at 1.6 Å, O₆ at 2.4 Å (the cut goes through a plane of O₈, and leaves it partly filled, with O₂), which ranks 0.15 J/m² behind: electron barrier 1.99 eV, hole barrier 3.73 eV, dipole +0.02 eV and work of separation 0.74 J/m², with a bare ionisation energy of 7.80 eV for Lu₂O₃ and Bi–O nearest across (its joined cell's furthest atom, of Bi, moved 0.50 Å; less sure, for states deep in a bare slab's gap)"], "bonding": "shortest distance across 2.12 Å (Bi–O, the film's atom first); contacts within 1.17 times their covalent radii and 0.7 Å of both atoms' shortest: Bi–O 2.9 per nm² at 2.12–2.41 Å, Bi–Lu 8.6 per nm² at 3.16–3.84 Å", "structure": {"cell_A": [[10.239, 0.0, 0.0], [0.0, 10.239, 0.0], [0.0, 0.0, 48.0]], "symbols": "O Lu Lu Lu Lu O O O O O O O O O O O Lu Lu Lu Lu Lu Lu Lu Lu O O O O O O O O O O O O Lu Lu Lu Lu Lu Lu Lu Lu O O O O O O O O O O O O Lu Lu Lu Lu Lu Lu Lu Lu O O O O O O O O O O O O Lu Lu Lu Lu Lu Lu Lu Lu O O O O O O O O O O O O Lu Lu Lu Lu Lu Lu Lu Lu O O O O O O O O O O O O Lu Lu Lu Lu Lu Lu Lu Lu O O O O O O O O O O O O Lu Lu Lu Lu Lu Lu Lu Lu O O O O O O O O O O O Lu Lu Lu Lu O Bi Bi Bi Bi Bi Bi Bi Bi Bi Bi Bi Bi Bi Bi Bi Bi Bi Bi Bi Bi Bi Bi Bi Bi Bi Bi Bi Bi Bi Bi Bi Bi Bi Bi Bi Bi Bi Bi Bi Bi", "substrate_atoms": 160, "positions_from_the_learned_potential_A": [[8.64, 6.4, 7.18], [4.77, 7.44, 8.39], [9.75, 7.62, 8.39], [2.53, 0.13, 8.73], [7.92, 5.1, 8.64], [1.36, 8.55, 9.12], [9.25, 3.62, 9.4], [6.37, 6.76, 9.34], [3.85, 1.58, 9.36], [3.63, 6.19, 9.45], [8.79, 9.01, 9.47], [6.96, 0.85, 9.61], [6.46, 4.0, 9.83], [1.24, 1.13, 9.92], [9.1, 6.34, 9.96], [4.07, 9.03, 9.48], [7.63, 7.8, 10.83], [7.76, 2.46, 10.57], [2.67, 2.43, 10.89], [2.55, 7.62, 10.79], [5.29, 0.43, 10.61], [10.12, 4.73, 10.94], [10.18, 9.93, 10.79], [5.22, 5.33, 10.8], [9.19, 1.22, 11.88], [4.03, 3.87, 11.85], [6.14, 9.03, 11.84], [1.13, 6.34, 11.79], [3.58, 1.1, 12.18], [1.57, 9.1, 12.1], [6.69, 6.24, 12.16], [8.69, 4.01, 12.22], [3.88, 6.68, 12.26], [6.37, 1.62, 12.25], [8.98, 8.69, 12.31], [1.26, 3.55, 12.17], [2.58, 5.12, 13.05], [7.64, 0.05, 13.04], [9.9, 2.55, 13.4], [0.33, 7.69, 13.39], [5.44, 7.68, 13.39], [4.82, 2.54, 13.39], [7.67, 5.12, 13.74], [2.56, 10.23, 13.72], [6.35, 3.56, 14.53], [3.89, 8.68, 14.53], [1.23, 1.56, 14.53], [9.01, 6.68, 14.53], [6.68, 9.13, 14.65], [8.68, 1.11, 14.65], [3.56, 4.01, 14.65], [1.56, 6.23, 14.65], [1.11, 9.01, 14.98], [6.23, 6.35, 14.98], [4.01, 1.23, 14.98], [9.13, 3.89, 14.98], [2.56, 2.56, 15.98], [2.56, 7.68, 15.98], [7.68, 7.68, 15.98], [7.68, 2.56, 15.98], [0.0, 5.46, 15.98], [5.12, 9.9, 15.98], [5.12, 4.78, 15.98], [0.0, 0.34, 15.98], [4.01, 6.35, 16.98], [9.13, 9.01, 16.98], [1.11, 3.89, 16.98], [6.23, 1.23, 16.98], [8.68, 6.23, 17.31], [6.68, 4.01, 17.31], [1.56, 1.11, 17.31], [3.56, 9.13, 17.31], [9.01, 1.56, 17.43], [1.23, 6.68, 17.43], [3.89, 3.56, 17.43], [6.35, 8.68, 17.43], [7.68, 0.0, 18.2], [2.56, 5.12, 18.2], [4.78, 7.68, 18.54], [5.46, 2.56, 18.54], [0.34, 2.56, 18.54], [9.9, 7.68, 18.54], [2.56, 0.0, 18.88], [7.68, 5.12, 18.88], [1.23, 8.68, 19.65], [9.01, 3.56, 19.65], [6.35, 6.68, 19.65], [3.89, 1.56, 19.65], [1.56, 4.01, 19.77], [3.56, 6.23, 19.77], [8.68, 9.13, 19.77], [6.68, 1.11, 19.77], [6.23, 3.89, 20.1], [1.11, 1.23, 20.1], [9.13, 6.35, 20.1], [4.01, 9.01, 20.1], [7.68, 7.68, 21.1], [7.68, 2.56, 21.1], [2.56, 2.56, 21.1], [2.56, 7.68, 21.1], [5.12, 0.34, 21.1], [0.0, 4.78, 21.1], [0.0, 9.9, 21.1], [5.12, 5.46, 21.1], [9.13, 1.23, 22.1], [4.01, 3.89, 22.1], [6.23, 9.01, 22.1], [1.11, 6.35, 22.1], [3.56, 1.11, 22.43], [1.56, 9.13, 22.43], [6.68, 6.23, 22.43], [8.68, 4.01, 22.43], [3.89, 6.68, 22.55], [6.35, 1.56, 22.55], [9.01, 8.68, 22.55], [1.23, 3.56, 22.55], [2.57, 5.11, 23.32], [7.68, 0.01, 23.33], [9.92, 2.55, 23.67], [0.33, 7.69, 23.67], [5.42, 7.7, 23.67], [4.79, 2.56, 23.66], [7.68, 5.14, 24.01], [2.58, 10.21, 24.02], [6.36, 3.59, 24.75], [3.87, 8.65, 24.85], [1.26, 1.56, 24.84], [9.01, 6.69, 24.94], [6.65, 9.17, 24.92], [8.69, 1.11, 24.92], [3.54, 3.99, 24.92], [1.57, 6.23, 24.88], [1.06, 9.02, 25.21], [6.22, 6.39, 25.22], [4.08, 1.22, 25.25], [9.14, 3.89, 25.25], [2.63, 2.51, 26.25], [2.49, 7.7, 26.4], [7.58, 7.82, 26.22], [7.66, 2.6, 26.21], [0.12, 5.47, 26.16], [5.06, 9.86, 26.38], [5.08, 4.89, 26.24], [10.23, 0.32, 26.27], [3.82, 6.25, 27.21], [9.0, 9.1, 27.18], [1.13, 3.87, 27.21], [6.23, 1.24, 27.44], [6.67, 4.07, 27.53], [1.53, 1.17, 27.78], [3.29, 9.36, 27.5], [8.96, 1.64, 27.71], [1.1, 6.59, 27.69], [3.87, 3.49, 27.77], [6.37, 8.72, 27.7], [7.71, 10.16, 28.42], [2.47, 5.17, 28.47], [5.56, 2.81, 28.67], [0.33, 2.61, 28.7], [1.47, 3.9, 29.96], [9.22, 2.33, 40.82], [7.93, 5.53, 40.6], [8.12, 5.45, 37.55], [8.92, 2.49, 37.69], [0.95, 6.57, 34.18], [7.95, 5.52, 34.06], [8.05, 5.3, 30.98], [8.75, 2.36, 31.32], [3.08, 0.28, 40.82], [1.79, 3.48, 40.6], [1.98, 3.4, 37.55], [2.77, 0.44, 37.69], [5.07, 4.48, 34.33], [1.67, 3.57, 34.29], [2.43, 2.6, 31.49], [2.74, 10.23, 29.35], [7.17, 8.47, 40.82], [5.88, 1.44, 40.6], [6.07, 1.35, 37.55], [6.87, 8.63, 37.69], [9.14, 2.3, 34.34], [5.79, 1.48, 34.35], [5.98, 1.11, 31.29], [6.84, 8.39, 31.08], [1.03, 6.42, 40.82], [9.98, 9.63, 40.6], [10.17, 9.54, 37.55], [0.73, 6.59, 37.69], [2.94, 0.38, 34.35], [10.05, 9.66, 33.69], [10.18, 9.37, 30.62], [0.65, 6.45, 31.13], [5.13, 4.37, 40.82], [3.84, 7.58, 40.6], [4.02, 7.49, 37.55], [4.82, 4.54, 37.69], [7.19, 8.49, 34.12], [3.81, 7.71, 33.96], [3.91, 7.52, 30.91], [4.8, 4.55, 31.28]], "relaxed_positions_A": [[8.64, 6.4, 7.18], [4.77, 7.44, 8.39], [9.75, 7.62, 8.39], [2.53, 0.13, 8.73], [7.92, 5.1, 8.64], [1.36, 8.55, 9.12], [9.25, 3.62, 9.4], [6.37, 6.76, 9.34], [3.85, 1.58, 9.36], [3.63, 6.19, 9.45], [8.79, 9.01, 9.47], [6.96, 0.85, 9.61], [6.46, 4.0, 9.83], [1.24, 1.13, 9.92], [9.1, 6.34, 9.96], [4.07, 9.03, 9.48], [7.63, 7.8, 10.83], [7.76, 2.46, 10.57], [2.67, 2.43, 10.89], [2.55, 7.62, 10.79], [5.29, 0.43, 10.61], [10.12, 4.73, 10.94], [10.18, 9.93, 10.79], [5.22, 5.33, 10.8], [9.19, 1.22, 11.88], [4.03, 3.87, 11.85], [6.14, 9.03, 11.84], [1.13, 6.34, 11.79], [3.58, 1.1, 12.18], [1.57, 9.1, 12.1], [6.69, 6.24, 12.16], [8.69, 4.01, 12.22], [3.88, 6.68, 12.26], [6.37, 1.62, 12.25], [8.98, 8.69, 12.31], [1.26, 3.55, 12.17], [2.58, 5.12, 13.05], [7.64, 0.05, 13.04], [9.9, 2.55, 13.4], [0.33, 7.69, 13.39], [5.44, 7.68, 13.39], [4.82, 2.54, 13.39], [7.67, 5.12, 13.74], [2.56, 10.23, 13.72], [6.35, 3.56, 14.53], [3.89, 8.68, 14.53], [1.23, 1.56, 14.53], [9.01, 6.68, 14.53], [6.68, 9.13, 14.65], [8.68, 1.11, 14.65], [3.56, 4.01, 14.65], [1.56, 6.23, 14.65], [1.11, 9.01, 14.98], [6.23, 6.35, 14.98], [4.01, 1.23, 14.98], [9.13, 3.89, 14.98], [2.56, 2.56, 15.98], [2.56, 7.68, 15.98], [7.68, 7.68, 15.98], [7.68, 2.56, 15.98], [0.0, 5.46, 15.98], [5.12, 9.9, 15.98], [5.12, 4.78, 15.98], [0.0, 0.34, 15.98], [4.01, 6.35, 16.98], [9.13, 9.01, 16.98], [1.11, 3.89, 16.98], [6.23, 1.23, 16.98], [8.68, 6.23, 17.31], [6.68, 4.01, 17.31], [1.56, 1.11, 17.31], [3.56, 9.13, 17.31], [9.01, 1.56, 17.43], [1.23, 6.68, 17.43], [3.89, 3.56, 17.43], [6.35, 8.68, 17.43], [7.68, 0.0, 18.2], [2.56, 5.12, 18.2], [4.78, 7.68, 18.54], [5.46, 2.56, 18.54], [0.34, 2.56, 18.54], [9.9, 7.68, 18.54], [2.56, 0.0, 18.88], [7.68, 5.12, 18.88], [1.23, 8.68, 19.65], [9.01, 3.56, 19.65], [6.35, 6.68, 19.65], [3.89, 1.56, 19.65], [1.56, 4.01, 19.77], [3.56, 6.23, 19.77], [8.68, 9.13, 19.77], [6.68, 1.11, 19.77], [6.23, 3.89, 20.1], [1.11, 1.23, 20.1], [9.13, 6.35, 20.1], [4.01, 9.01, 20.1], [7.68, 7.68, 21.1], [7.68, 2.56, 21.1], [2.56, 2.56, 21.1], [2.56, 7.68, 21.1], [5.12, 0.34, 21.1], [0.0, 4.78, 21.1], [0.0, 9.9, 21.1], [5.12, 5.46, 21.1], [9.13, 1.23, 22.1], [4.01, 3.89, 22.1], [6.23, 9.01, 22.1], [1.11, 6.35, 22.1], [3.56, 1.11, 22.43], [1.56, 9.13, 22.43], [6.68, 6.23, 22.43], [8.68, 4.01, 22.43], [3.89, 6.68, 22.55], [6.35, 1.56, 22.55], [9.01, 8.68, 22.55], [1.23, 3.56, 22.55], [2.57, 5.12, 23.29], [7.68, 0.01, 23.3], [9.91, 2.56, 23.65], [0.34, 7.7, 23.66], [5.43, 7.7, 23.65], [4.78, 2.56, 23.64], [7.68, 5.14, 24.0], [2.58, 10.21, 24.01], [6.35, 3.59, 24.72], [3.88, 8.66, 24.82], [1.25, 1.55, 24.78], [9.01, 6.69, 24.92], [6.65, 9.16, 24.87], [8.68, 1.12, 24.88], [3.54, 3.98, 24.87], [1.56, 6.24, 24.84], [1.08, 9.02, 25.19], [6.23, 6.38, 25.19], [4.06, 1.22, 25.22], [9.14, 3.9, 25.22], [2.61, 2.51, 26.18], [2.51, 7.68, 26.33], [7.57, 7.83, 26.18], [7.67, 2.6, 26.16], [0.13, 5.48, 26.11], [5.06, 9.86, 26.32], [5.08, 4.87, 26.18], [10.24, 0.32, 26.21], [3.81, 6.21, 27.12], [8.98, 9.13, 27.09], [1.14, 3.87, 27.14], [6.25, 1.25, 27.34], [6.66, 4.05, 27.45], [1.52, 1.17, 27.66], [3.33, 9.32, 27.43], [8.97, 1.65, 27.65], [1.12, 6.58, 27.6], [3.88, 3.48, 27.67], [6.37, 8.75, 27.63], [7.7, 10.17, 28.34], [2.48, 5.14, 28.36], [5.55, 2.8, 28.59], [0.36, 2.58, 28.62], [1.5, 3.88, 29.87], [9.27, 2.35, 40.8], [7.98, 5.55, 40.58], [8.17, 5.47, 37.53], [8.96, 2.51, 37.67], [0.93, 6.6, 34.25], [7.92, 5.54, 34.03], [8.11, 5.31, 30.85], [8.77, 2.34, 31.31], [3.12, 0.3, 40.8], [1.83, 3.51, 40.58], [2.02, 3.42, 37.53], [2.82, 0.46, 37.67], [5.03, 4.5, 34.34], [1.69, 3.61, 34.21], [2.49, 2.66, 31.36], [2.8, 10.19, 29.29], [7.22, 8.49, 40.8], [5.93, 1.46, 40.58], [6.12, 1.37, 37.53], [6.92, 8.66, 37.67], [9.13, 2.35, 34.37], [5.8, 1.5, 34.32], [5.99, 1.07, 31.2], [6.92, 8.39, 31.14], [1.07, 6.44, 40.8], [10.02, 9.65, 40.58], [10.21, 9.56, 37.53], [0.77, 6.61, 37.67], [2.95, 0.42, 34.36], [10.03, 9.68, 33.8], [10.22, 9.37, 30.62], [0.7, 6.47, 31.14], [5.17, 4.39, 40.8], [3.88, 7.6, 40.58], [4.07, 7.52, 37.53], [4.87, 4.56, 37.67], [7.16, 8.53, 34.25], [3.81, 7.74, 34.07], [3.95, 7.55, 30.96], [4.86, 4.62, 31.2]], "largest_force_eV_per_A": 0.044}, "notes_on_the_results": {"known_limit": "Against measurements of liquid metals on crystals with a gap, this method's works of separation did worse than predicting no change. They are those of ideal, clean faces, and can be many times the measured ones, above all on diamond, SiC and nitrides. Where our DFT code holds a lanthanide's 4f shell in the core, it uses pslibrary's PAW files with an added f projector. That projector was set by agreement with VASP, so a repeat in VASP isn't wholly independent. ", "warnings": ["The slab of Lu₂O₃ carries a field, by which its levels are put 0.37 eV lower at the interface than in its middle. The values are less sure for that.", "Alone, the slab of Lu₂O₃ has states deep in its gap, as a face that isn't fully reconstructed does. Its bare levels, the dipole and the work may therefore be far from a real surface's, and so may the line-up where the crystals hardly bond.", "Bi has few states at its Fermi level, which its faces, strain or doping can therefore move, and it's calculated without spin–orbit coupling.", "The joined cell has rearranged, moving an atom of Bi in Bi by 1.6 Å, and another search could end elsewhere."]}, "run_times": ["structure search with the learned potential PET-MAD and D3 (200 atoms): 686 s on 16 vCPUs (AMD EPYC).", "r²SCAN+rVV10 potentials and edges of a bulk crystal in our DFT code (40 atoms): 13 s on 16 vCPUs (AMD EPYC).", "HSE06 band edges of a bulk crystal in our DFT code (40 atoms): 102 s on 60 vCPUs (AMD EPYC).", "r²SCAN+rVV10 relaxation of a slab in our DFT code, 5 runs (160 to 200 atoms): 1,276 to 7,145 s each on 16 vCPUs (AMD EPYC, Intel Xeon).", "r²SCAN+rVV10 single point of a slab in our DFT code, 2 runs (200 atoms): 2,091 to 3,214 s each on 60 vCPUs (AMD EPYC, Intel Xeon).", "r²SCAN+rVV10 single point of a slab in our DFT code, 2 runs (160 atoms): 1,850 to 2,318 s each on 16 vCPUs (Intel Xeon).", "r²SCAN+rVV10 relaxation of a slab in our DFT code (40 atoms): 48 s on 16 vCPUs (AMD EPYC).", "r²SCAN+rVV10 single point of a slab in our DFT code (40 atoms): 68 s on 16 vCPUs (Intel Xeon)."]}